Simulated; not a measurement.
{"material": "F-43m InP(110) on P-3m1 CaCd₂Sb₂(0001)", "family": "junctions of semiconductors and insulators", "design": {"substrate": "CaCd2Sb2", "film": "InP", "fit": 1}, "method": "One abrupt interface between two stoichiometric slabs in vacuum, at 0 K, with the film strained to the substrate. Indices are on the axes of each space group's standard setting. Each crystal was relaxed beforehand in r²SCAN+rVV10 in VASP. The learned potential PET-MAD ranked its faces and endings, and with D3 chose the arrangement, and but for magnetic metals and some other magnets set the film's thinning and inner displacements and each slab's far face, which DFT holds as they are. r²SCAN+rVV10 in our DFT code (PAW, 480 eV, dipole correction) relaxed up to 6 Å on each side of the interface, and the same atoms of each slab alone, for up to three pairs of endings. The values are those of the pair with the highest work of separation less the cost of its two cuts, which is the potential's less what the bare slabs gain in DFT. Band edges are those of the unstrained bulk crystals in HSE06, plus any spin–orbit shift from r²SCAN in VASP, lined up by the atoms' potentials in each slab's middle, and followed to the interface along any field there.", "check_against_measurements": {"summary": "The valence offsets were compared with published measurements on 103 pairs, whatever face was measured, and the conduction offsets on 40, many of them derived from measured gaps. They were 0.91 and 0.93 eV off (root mean square). Half of the valence offsets were within 0.38 eV, but 19 missed by over 1 eV, and the worst by 3.9 eV. Sorted afterwards, those with a face that is said to be made neutral by a partly filled plane, or with a warning of a field, did no better than predicting no change, and those with a gap of over 6 eV were about 1.2 eV off. The work and the dipole are unchecked. About a fifth of the library was added after this comparison: most of its magnets, ordered alloys and semimetals, every crystal of over 24 atoms, and those with Pr, Nd or a noble gas.", "properties": {"valence offset": {"bar": "missed, with a mean error in a change of 0.92 eV, against a bar of 0.35 and 1.76 for predicting no change", "least_change_taken_as_resolved": "0.95 eV"}, "conduction offset": {"bar": "missed, with a mean error in a change of 0.70 eV, against a bar of 0.35 and 1.42 for predicting no change", "least_change_taken_as_resolved": "0.95 eV"}}}, "known_limit": "Our DFT code often warns that a k-mesh, which is shifted off Γ, lacks the crystal's symmetry. For 107 bulk crystals with that warning, the HSE06 gaps were within 0.1 eV of VASP's. Its effect on the slabs is untested.", "warnings": ["Nothing tests how far the two crystals would react in time, or whether this interface could be grown. Other faces, endings or oxygen contents can give very different values."], "substrate": {"formula": "CaCd2Sb2", "space_group": "P-3m1", "lattice_lengths_A": [4.666, 4.666, 7.579], "face": "(0001)", "cells_in_the_ending": 1, "outer_planes_before_relaxing": "Cd, Sb at 1.0 Å, Ca at 2.8 Å", "on_the_relaxed_bare_face": "each element's outermost atom lies at a depth of 0.0 Å for Cd, 0.6 Å for Sb and 2.5 Å for Ca", "hse06_gap_eV": 0.58, "r2scan_rvv10_gap_without_spin_orbit_coupling_eV": 0.54, "spin_orbit_coupling_included": true, "bare_ionisation_energy_eV": 4.0, "bare_electron_affinity_eV": 3.42}, "film": {"formula": "InP", "space_group": "F-43m", "lattice_lengths_A": [5.886, 5.886, 5.886], "face": "(110)", "cells_in_the_ending": 1, "outer_planes_before_relaxing": "InP, InP at 2.1 Å", "on_the_relaxed_bare_face": "each element's outermost atom lies at a depth of 0.0 Å for P and 0.7 Å for In", "note": "The lattice lengths are the unstrained crystal's, and the bare levels the strained film's.", "hse06_gap_eV": 1.38, "r2scan_rvv10_gap_without_spin_orbit_coupling_eV": 1.06, "spin_orbit_coupling_included": true, "bare_ionisation_energy_eV": 5.56, "bare_electron_affinity_eV": 4.18}, "fit": "4 cells of InP(110) on 5 of CaCd₂Sb₂(0001), with [1-10] along [1-100], in 94.3 Å² and 163 atoms; the film is strained by −0.9% and −2.9% in the plane and +1.4% along its normal", "values": {"valence_offset_eV": -0.97, "conduction_offset_eV": -0.17, "work_of_separation_J_per_m2": 0.72, "shortest_distance_across_A": 2.54, "interface_dipole_eV": 0.58, "alignment": "staggered (type II), with the lower conduction edge in InP and the higher valence edge in CaCd₂Sb₂"}, "standard_errors": {}, "definitions": {"valence_offset_eV": "The film's valence edge less the substrate's.", "conduction_offset_eV": "The film's conduction edge less the substrate's.", "work_of_separation_J_per_m2": "The energy to part the interface into two relaxed slabs, with the film still strained.", "shortest_distance_across_A": "The shortest distance between an atom of the substrate and one of the film.", "interface_dipole_eV": "How far joining raises the film's levels against the substrate's, from where a common vacuum level puts them."}, "search": ["the learned potential PET-MAD, with D3's dispersion, relaxed 32 placings, and has a work of separation of 0.75 J/m² for this one", "CaCd₂Sb₂ ends, before relaxing and in one cell of its face, in Cd, Sb at 1.0 Å, Ca at 2.8 Å", "InP ends, before relaxing and in one cell of its face, in InP, InP at 2.1 Å"], "other_endings": [], "bonding": "shortest distance across 2.54 Å (P–Cd, the film's atom first); contacts within 1.17 times their covalent radii and 0.7 Å of both atoms' shortest: P–Cd 4.2 per nm² at 2.54–2.67 Å, In–Sb 3.2 per nm² at 2.93–3.09 Å, In–Cd 1.1 per nm² at 3.29 Å", "structure": {"cell_A": [[0.0, 8.081, 0.0], [-11.664, -4.041, 0.0], [0.0, 0.0, 57.6]], "symbols": "Cd Sb Ca Sb Cd Cd Sb Ca Sb Cd Cd Sb Ca Sb Cd Cd Sb Ca Sb Cd Cd Sb Ca Sb Cd Cd Sb Ca Sb Cd Cd Sb Ca Sb Cd Cd Sb Ca Sb Cd Cd Sb Ca Sb Cd Cd Sb Ca Sb Cd Cd Sb Ca Sb Cd Cd Sb Ca Sb Cd Cd Sb Ca Sb Cd Cd Sb Ca Sb Cd Cd Sb Ca Sb Cd In P In P In P In P In P In P In P In P In P In P In P In P In P In P In P In P In P In P In P In P In P In P In P In P In P In P In P In P In P In P In P In P In P In P In P In P In P In P In P In P In P In P In P In P", "substrate_atoms": 75, "positions_from_the_learned_potential_A": [[-7.0, 1.35, 6.82], [-9.33, 2.7, 7.36], [-9.33, 0.0, 9.32], [-7.0, 1.35, 11.09], [-9.33, 2.69, 12.11], [-7.0, 1.35, 14.07], [-9.33, 2.69, 15.09], [-9.33, 0.0, 16.88], [-7.0, 1.35, 18.67], [-9.33, 2.69, 19.69], [-7.0, 1.35, 21.65], [-9.35, 2.69, 22.66], [-9.29, 0.02, 24.48], [-7.2, 1.3, 26.68], [-9.74, 2.92, 26.89], [-2.33, 1.35, 6.82], [-4.67, 2.7, 7.36], [-4.67, 0.0, 9.32], [-2.33, 1.35, 11.09], [-4.67, 2.69, 12.11], [-2.33, 1.35, 14.07], [-4.67, 2.69, 15.09], [-4.67, 0.0, 16.88], [-2.33, 1.35, 18.67], [-4.67, 2.69, 19.69], [-2.33, 1.35, 21.65], [-4.67, 2.69, 22.64], [-4.72, 0.08, 24.48], [-2.21, 1.42, 26.58], [-4.92, 2.89, 27.08], [-4.67, 5.39, 6.82], [-7.0, -1.34, 7.36], [-7.0, 4.04, 9.32], [-4.67, 5.39, 11.09], [-7.0, -1.35, 12.11], [-4.67, 5.39, 14.07], [-7.0, -1.35, 15.09], [-7.0, 4.04, 16.88], [-4.67, 5.39, 18.67], [-7.0, -1.35, 19.69], [-4.67, 5.39, 21.65], [-7.0, -1.34, 22.64], [-7.03, 3.98, 24.41], [-4.65, 5.38, 25.82], [-6.23, -1.21, 27.54], [-9.33, -2.69, 6.82], [-0.0, 2.7, 7.36], [-11.66, -4.04, 9.32], [-9.33, -2.69, 11.09], [-11.66, -1.35, 12.11], [-9.33, -2.69, 14.07], [-11.66, -1.35, 15.09], [0.0, 0.0, 16.88], [-9.33, -2.69, 18.67], [-11.66, -1.35, 19.69], [-9.33, -2.69, 21.65], [-11.64, -1.35, 22.66], [-0.05, 0.02, 24.44], [-8.86, -2.54, 26.43], [-11.35, -1.28, 27.22], [-0.0, 5.39, 6.82], [-2.34, 6.74, 7.36], [-2.33, 4.04, 9.32], [-11.66, 1.35, 11.09], [-2.33, 6.73, 12.11], [-11.66, 1.35, 14.07], [-2.33, 6.73, 15.09], [-2.33, 4.04, 16.88], [-11.66, 1.35, 18.67], [-2.33, 6.73, 19.69], [-11.66, 1.35, 21.65], [-2.35, 6.74, 22.64], [-2.31, 3.97, 24.37], [-0.11, 5.32, 26.07], [-2.39, 6.68, 26.83], [-9.0, 1.22, 50.1], [-4.44, -0.81, 50.78], [-5.67, -0.81, 48.52], [-7.17, 1.21, 48.41], [-8.6, 1.21, 46.29], [-4.28, -0.81, 46.35], [-5.66, -0.81, 44.22], [-7.16, 1.21, 44.22], [-8.57, 1.21, 42.11], [-4.24, -0.81, 42.11], [-5.66, -0.81, 40.0], [-7.16, 1.21, 40.0], [-8.57, 1.21, 37.89], [-4.24, -0.81, 37.89], [-5.66, -0.81, 35.78], [-7.16, 1.21, 35.78], [-8.58, 1.21, 33.67], [-4.22, -0.79, 33.71], [-5.63, -0.8, 31.63], [-7.15, 1.19, 31.55], [-8.56, 1.22, 29.43], [-4.39, -0.8, 29.41], [-3.16, 1.22, 50.1], [-10.27, 3.24, 50.78], [-11.5, 3.23, 48.52], [-1.33, 1.21, 48.41], [-2.76, 1.21, 46.29], [-10.11, 3.23, 46.35], [-11.49, 3.23, 44.22], [-1.33, 1.21, 44.22], [-2.74, 1.21, 42.11], [-10.08, 3.23, 42.11], [-11.49, 3.23, 40.0], [-1.33, 1.21, 40.0], [-2.74, 1.21, 37.89], [-10.08, 3.23, 37.89], [-11.49, 3.23, 35.78], [-1.33, 1.21, 35.78], [-2.71, 1.22, 33.65], [-10.06, 3.24, 33.69], [-11.43, 3.23, 31.55], [-1.3, 1.19, 31.51], [-2.78, 1.19, 29.44], [-10.06, 3.24, 29.45], [-9.0, -2.82, 50.1], [-4.44, 3.24, 50.78], [-5.67, 3.23, 48.52], [-7.17, 5.25, 48.41], [-8.6, -2.83, 46.29], [-4.28, 3.23, 46.35], [-5.66, 3.23, 44.22], [-7.16, 5.25, 44.22], [-8.57, -2.83, 42.11], [-4.24, 3.23, 42.11], [-5.66, 3.23, 40.0], [-7.16, 5.25, 40.0], [-8.57, -2.83, 37.89], [-4.24, 3.23, 37.89], [-5.66, 3.23, 35.78], [-7.16, 5.25, 35.78], [-8.56, -2.82, 33.65], [-4.25, 3.23, 33.68], [-5.72, 3.24, 31.6], [-7.16, 5.3, 31.52], [-8.73, -2.74, 29.48], [-4.29, 3.2, 29.52], [-3.16, 5.26, 50.1], [-10.27, -0.81, 50.78], [-11.5, -0.81, 48.52], [-1.33, 5.25, 48.41], [-2.76, 5.25, 46.29], [-10.11, -0.81, 46.35], [-11.49, -0.81, 44.22], [-1.33, 5.25, 44.22], [-2.74, 5.25, 42.11], [-10.08, -0.81, 42.11], [-11.49, -0.81, 40.0], [-1.33, 5.25, 40.0], [-2.74, 5.25, 37.89], [-10.08, -0.81, 37.89], [-11.49, -0.81, 35.78], [-1.33, 5.25, 35.78], [-2.76, 5.25, 33.72], [-10.08, -0.81, 33.69], [-11.49, -0.81, 31.59], [-1.31, 5.27, 31.64], [-2.98, 5.26, 29.8], [-10.2, -0.72, 29.46]], "relaxed_positions_A": [[-7.0, 1.35, 6.82], [-9.33, 2.7, 7.36], [-9.33, 0.0, 9.32], [-7.0, 1.35, 11.09], [-9.33, 2.69, 12.11], [-7.0, 1.35, 14.07], [-9.33, 2.69, 15.09], [-9.33, 0.0, 16.88], [-7.0, 1.35, 18.67], [-9.33, 2.69, 19.69], [-7.0, 1.35, 21.65], [-9.34, 2.69, 22.67], [-9.29, 0.02, 24.48], [-7.21, 1.3, 26.71], [-9.74, 2.95, 26.89], [-2.33, 1.35, 6.82], [-4.67, 2.7, 7.36], [-4.67, 0.0, 9.32], [-2.33, 1.35, 11.09], [-4.67, 2.69, 12.11], [-2.33, 1.35, 14.07], [-4.67, 2.69, 15.09], [-4.67, 0.0, 16.88], [-2.33, 1.35, 18.67], [-4.67, 2.69, 19.69], [-2.33, 1.35, 21.65], [-4.67, 2.68, 22.65], [-4.72, 0.07, 24.48], [-2.21, 1.43, 26.59], [-4.92, 2.89, 27.09], [-4.67, 5.39, 6.82], [-7.0, -1.34, 7.36], [-7.0, 4.04, 9.32], [-4.67, 5.39, 11.09], [-7.0, -1.35, 12.11], [-4.67, 5.39, 14.07], [-7.0, -1.35, 15.09], [-7.0, 4.04, 16.88], [-4.67, 5.39, 18.67], [-7.0, -1.35, 19.69], [-4.67, 5.39, 21.65], [-7.0, -1.34, 22.64], [-7.02, 3.99, 24.41], [-4.65, 5.38, 25.84], [-6.27, -1.25, 27.56], [-9.33, -2.69, 6.82], [-0.0, 2.7, 7.36], [-11.66, -4.04, 9.32], [-9.33, -2.69, 11.09], [-11.66, -1.35, 12.11], [-9.33, -2.69, 14.07], [-11.66, -1.35, 15.09], [0.0, 0.0, 16.88], [-9.33, -2.69, 18.67], [-11.66, -1.35, 19.69], [-9.33, -2.69, 21.65], [-11.64, -1.36, 22.67], [-0.05, 0.01, 24.44], [-8.85, -2.53, 26.41], [-11.35, -1.29, 27.25], [-0.0, 5.39, 6.82], [-2.34, 6.74, 7.36], [-2.33, 4.04, 9.32], [-11.66, 1.35, 11.09], [-2.33, 6.73, 12.11], [-11.66, 1.35, 14.07], [-2.33, 6.73, 15.09], [-2.33, 4.04, 16.88], [-11.66, 1.35, 18.67], [-2.33, 6.73, 19.69], [-11.66, 1.35, 21.65], [-2.34, 6.75, 22.64], [-2.31, 3.97, 24.38], [-0.1, 5.32, 26.08], [-2.38, 6.69, 26.81], [-8.99, 1.22, 50.13], [-4.43, -0.81, 50.81], [-5.66, -0.81, 48.55], [-7.16, 1.21, 48.44], [-8.59, 1.21, 46.32], [-4.27, -0.81, 46.38], [-5.65, -0.81, 44.25], [-7.15, 1.21, 44.25], [-8.57, 1.21, 42.14], [-4.24, -0.81, 42.14], [-5.65, -0.81, 40.03], [-7.15, 1.21, 40.03], [-8.57, 1.21, 37.92], [-4.24, -0.81, 37.92], [-5.65, -0.81, 35.81], [-7.15, 1.21, 35.81], [-8.57, 1.2, 33.69], [-4.21, -0.79, 33.74], [-5.61, -0.81, 31.65], [-7.15, 1.17, 31.57], [-8.55, 1.23, 29.44], [-4.39, -0.81, 29.41], [-3.16, 1.22, 50.13], [-10.26, 3.23, 50.81], [-11.49, 3.23, 48.55], [-1.33, 1.21, 48.44], [-2.76, 1.21, 46.32], [-10.1, 3.23, 46.38], [-11.48, 3.23, 44.25], [-1.32, 1.21, 44.25], [-2.73, 1.21, 42.14], [-10.07, 3.23, 42.14], [-11.48, 3.23, 40.03], [-1.32, 1.21, 40.03], [-2.73, 1.21, 37.92], [-10.07, 3.23, 37.92], [-11.48, 3.23, 35.81], [-1.32, 1.21, 35.81], [-2.7, 1.22, 33.67], [-10.06, 3.23, 33.71], [-11.42, 3.22, 31.57], [-1.3, 1.18, 31.53], [-2.78, 1.19, 29.45], [-10.07, 3.24, 29.46], [-8.99, -2.83, 50.13], [-4.43, 3.23, 50.81], [-5.66, 3.23, 48.55], [-7.16, 5.25, 48.44], [-8.59, -2.83, 46.32], [-4.27, 3.23, 46.38], [-5.65, 3.23, 44.25], [-7.15, 5.25, 44.25], [-8.57, -2.83, 42.14], [-4.24, 3.23, 42.14], [-5.65, 3.23, 40.03], [-7.15, 5.25, 40.03], [-8.57, -2.83, 37.92], [-4.24, 3.23, 37.92], [-5.65, 3.23, 35.81], [-7.15, 5.25, 35.81], [-8.55, -2.83, 33.68], [-4.25, 3.22, 33.7], [-5.72, 3.23, 31.63], [-7.15, 5.29, 31.54], [-8.71, -2.74, 29.49], [-4.3, 3.18, 29.53], [-3.16, 5.26, 50.13], [-10.26, -0.81, 50.81], [-11.49, -0.81, 48.55], [-1.33, 5.25, 48.44], [-2.76, 5.25, 46.32], [-10.1, -0.81, 46.38], [-11.48, -0.81, 44.25], [-1.32, 5.25, 44.25], [-2.73, 5.25, 42.14], [-10.07, -0.81, 42.14], [-11.48, -0.81, 40.03], [-1.32, 5.25, 40.03], [-2.73, 5.25, 37.92], [-10.07, -0.81, 37.92], [-11.48, -0.81, 35.81], [-1.32, 5.25, 35.81], [-2.76, 5.25, 33.74], [-10.08, -0.82, 33.71], [-11.49, -0.81, 31.61], [-1.31, 5.27, 31.65], [-3.02, 5.25, 29.85], [-10.19, -0.73, 29.48]], "largest_force_eV_per_A": 0.027}, "run_times": ["structure search with the learned potential PET-MAD and D3 (163 atoms): 243 s on 16 vCPUs (AMD EPYC).", "r²SCAN+rVV10 potentials and edges of a bulk crystal in our DFT code, 2 runs (2 to 5 atoms): 4 to 13 s each on 16 vCPUs (AMD EPYC, Intel Xeon).", "HSE06 band edges of a bulk crystal in our DFT code, 2 runs (2 to 5 atoms): 7 to 19 s each on 16 vCPUs (AMD EPYC, Intel Xeon).", "r²SCAN+rVV10 relaxation of a slab in our DFT code, 3 runs (75 to 163 atoms): 79 to 413 s each on 16 vCPUs (Intel Xeon).", "r²SCAN+rVV10 single point of a slab in our DFT code, 3 runs (75 to 163 atoms): 85 to 332 s each on 16 vCPUs (Intel Xeon)."]}